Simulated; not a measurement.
{"material": "P-43m Cu₃TaS₄(110) on Pmc2₁ AlGaN₂(100) [wurtzite (11-20)]", "family": "junctions of semiconductors and insulators", "design": {"substrate": "AlGaN2", "film": "Cu3TaS4", "fit": 1}, "method": "One abrupt interface between two stoichiometric slabs in vacuum, at 0 K, with the film strained to the substrate. Indices are on the axes of each space group's standard setting. Each crystal was relaxed beforehand in r²SCAN+rVV10 in VASP. The learned potential PET-MAD ranked its faces and endings, and with D3 chose the arrangement, and but for magnetic metals and some other magnets set the film's thinning and inner displacements and each slab's far face, which DFT holds as they are. r²SCAN+rVV10 in our DFT code (PAW, 480 eV, dipole correction) relaxed up to 6 Å on each side of the interface, and the same atoms of each slab alone, for up to three pairs of endings. The values are those of the pair with the highest work of separation less the cost of its two cuts, which is the potential's less what the bare slabs gain in DFT. That pair's bare film is then compared, by its shape, with a table, made once beforehand, of the substrates that this library's calculations relaxed for the same cut of its face. Here the most like of them lies clearly above the lowest in a cell that tiles this one, of those with no more paired anions. So the film is also started from that lowest slab, strained to fit, and relaxed and run in the same way as the search's. It ends 0.16 J/m² lower, so the work of separation, the film's bare levels and the dipole are that film's. The field that carries the film's band edges to the interface in the joined cell is still fitted with the search's own film. Band edges are those of the unstrained bulk crystals in HSE06, plus any spin–orbit shift, lined up by the atoms' potentials in each slab's middle, and followed to the interface along any field there. The spin–orbit shifts of AlGaN₂ and Cu₃TaS₄ are from r²SCAN in VASP.", "check_against_measurements": {"summary": "The valence offsets were compared with published measurements on 103 pairs, whatever face was measured, and the conduction offsets on 40, many of them derived from measured gaps. They were 0.91 and 0.93 eV off (root mean square). Half of the valence offsets were within 0.38 eV, but 19 missed by over 1 eV, and the worst by 3.9 eV. Sorted afterwards, those with a face that is said to be made neutral by a partly filled plane, or with a warning of a field, did no better than predicting no change, and those with a gap of over 6 eV were about 1.2 eV off. The work and the dipole are unchecked. About a fifth of the library was added after this comparison: most of its magnets, ordered alloys and semimetals, every crystal of over 24 atoms, and those with Pr, Nd or a noble gas.", "properties": {"valence offset": {"bar": "missed, with a mean error in a change of 0.92 eV, against a bar of 0.35 and 1.76 for predicting no change", "least_change_taken_as_resolved": "0.95 eV"}, "conduction offset": {"bar": "missed, with a mean error in a change of 0.70 eV, against a bar of 0.35 and 1.42 for predicting no change", "least_change_taken_as_resolved": "0.95 eV"}}}, "warnings": ["Under this face, AlGaN₂'s ordered cell has planes with unlike shares of Ga and Al, where a random alloy's are alike. So its bare levels and the values belong to this ordering and ending, and needn't be the alloy's.", "AlGaN₂ is a small ordered cell, which stands for a crystal whose mixed atoms are usually disordered. Its gap and band edges may differ from a random one's by a few tenths of an eV.", "Nothing tests how far the two crystals would react in time, or whether this interface could be grown. Other faces, endings or oxygen contents can give very different values."], "caution": "Some of these results are doubtful; see the notes after them.", "substrate": {"formula": "AlGaN2", "space_group": "Pmc2_1", "lattice_lengths_A": [3.141, 5.435, 5.088], "face": "(100)", "cells_in_the_ending": 1, "outer_planes_before_relaxing": "Al₂N₂, Ga₂N₂ at 1.6 Å", "on_the_relaxed_bare_face": "each element's outermost atom lies at a depth of 0.0 Å for N, 0.2 Å for Al and 1.5 Å for Ga", "hse06_gap_eV": 4.39, "r2scan_rvv10_gap_without_spin_orbit_coupling_eV": 3.55, "spin_orbit_coupling_included": true, "bare_ionisation_energy_eV": 6.68, "bare_electron_affinity_eV": 2.3}, "film": {"formula": "Cu3TaS4", "space_group": "P-43m", "lattice_lengths_A": [5.448, 5.448, 5.448], "face": "(110)", "cells_in_the_ending": 1, "outer_planes_before_relaxing": "CuS, CuTaS₂ at 1.9 Å (the cut goes through a plane of Cu₂S₂, and leaves it partly filled, with CuS)", "on_the_relaxed_bare_face": "each element's outermost atom lies at a depth of 0.0 Å for S, 1.7 Å for Ta and 1.8 Å for Cu", "note": "The lattice lengths are the unstrained crystal's, and the bare levels the strained film's.", "hse06_gap_eV": 2.85, "r2scan_rvv10_gap_without_spin_orbit_coupling_eV": 2.06, "spin_orbit_coupling_included": true, "bare_ionisation_energy_eV": 7.85, "bare_electron_affinity_eV": 5.0}, "fit": "2 cells of Cu₃TaS₄(110) on 3 of AlGaN₂(100), with [001] along [010], in 83.0 Å² and 224 atoms; the film is strained by −0.2% and −0.9% in the plane and +0.7% along its normal", "values": {"valence_offset_eV": 0.44, "conduction_offset_eV": -1.1, "work_of_separation_J_per_m2": 0.77, "shortest_distance_across_A": 1.89, "interface_dipole_eV": 1.61, "alignment": "straddling (type I), with the lower conduction edge in Cu₃TaS₄ and the higher valence edge in Cu₃TaS₄"}, "standard_errors": {}, "definitions": {"valence_offset_eV": "The film's valence edge less the substrate's.", "conduction_offset_eV": "The film's conduction edge less the substrate's.", "work_of_separation_J_per_m2": "The energy to part the interface into two relaxed slabs, with the film still strained.", "shortest_distance_across_A": "The shortest distance between an atom of the substrate and one of the film.", "interface_dipole_eV": "How far joining raises the film's levels against the substrate's, from where a common vacuum level puts them."}, "search": ["the learned potential PET-MAD, with D3's dispersion, relaxed 32 placings of 2 pairs of endings, and has a work of separation of 0.99 J/m² for this one, against its own bare slabs", "AlGaN₂ ends, before relaxing and in one cell of its face, in Al₂N₂, Ga₂N₂ at 1.6 Å", "Cu₃TaS₄ ends, before relaxing and in one cell of its face, in CuS, CuTaS₂ at 1.9 Å (the cut goes through a plane of Cu₂S₂, and leaves it partly filled, with CuS)", "AlGaN₂'s indices are on its ordered cell's axes, and its (100) is the (11-20) face of its parent wurtzite"], "other_endings": ["with AlGaN₂ ending in Ga₂N₂, Al₂N₂ at 1.6 Å, the search's own cells rank 0.03 J/m² behind in the same DFT, and that pair was taken no further"], "bonding": "shortest distance across 1.89 Å (Cu–N, the film's atom first); contacts within 1.17 times their covalent radii and 0.7 Å of both atoms' shortest: Cu–N 2.4 per nm² at 1.89–1.91 Å, S–Al 2.4 per nm² at 2.36–2.39 Å", "structure": {"cell_A": [[0.0, 5.435, 0.0], [-15.263, 0.0, 0.0], [0.0, 0.0, 51.84]], "symbols": "Ga Ga N N Al Al N N Ga Ga N N Al Al N N Ga Ga N N Al Al N N Ga Ga N N Al Al N N Ga Ga N N Al Al N N Ga Ga N N Al Al N N Ga Ga N N Al Al N N Ga Ga N N Al Al N N Ga Ga N N Al Al N N Ga Ga N N Al Al N N Ga Ga N N Al Al N N Ga Ga N N Al Al N N Ga Ga N N Al Al N N Ga Ga N N Al Al N N Ga Ga N N Al Al N N Ga Ga N N Al Al N N Ga Ga N N Al Al N N Ga Ga N N Al Al N N Cu S Cu Ta S S S Cu Cu S Cu Ta S S S Cu Cu S Cu Ta S S S Cu Cu S Cu Ta S S S Cu Cu S Cu Ta S S S Cu Cu S Cu Ta S S S Cu Cu S Cu Ta S S S Cu Cu S Cu Ta S S S Cu Cu S Cu Ta S S S Cu Cu S Cu Ta S S S Cu", "substrate_atoms": 144, "positions_from_the_learned_potential_A": [[-5.21, 4.7, 6.85], [-7.75, 0.74, 6.85], [-7.02, 4.48, 6.67], [-9.56, 0.95, 6.67], [-7.63, 3.6, 8.18], [-5.08, 1.84, 8.18], [-9.52, 3.59, 8.21], [-6.97, 1.85, 8.21], [-5.09, 4.53, 9.81], [-7.63, 0.91, 9.81], [-7.05, 4.48, 9.78], [-9.6, 0.95, 9.78], [-7.63, 3.62, 11.36], [-5.09, 1.82, 11.36], [-9.53, 3.58, 11.36], [-6.98, 1.85, 11.36], [-5.09, 4.52, 12.93], [-7.63, 0.92, 12.93], [-7.05, 4.49, 12.93], [-9.6, 0.94, 12.93], [-7.63, 3.62, 14.5], [-5.09, 1.82, 14.5], [-9.52, 3.58, 14.5], [-6.98, 1.85, 14.5], [-5.09, 4.52, 16.07], [-7.63, 0.92, 16.07], [-7.05, 4.49, 16.07], [-9.6, 0.94, 16.07], [-7.63, 3.62, 17.64], [-5.09, 1.82, 17.64], [-9.52, 3.58, 17.64], [-6.98, 1.85, 17.64], [-5.08, 4.52, 19.21], [-7.62, 0.92, 19.2], [-7.04, 4.5, 19.2], [-9.58, 0.94, 19.19], [-7.63, 3.63, 20.75], [-5.08, 1.82, 20.79], [-9.52, 3.6, 20.77], [-6.98, 1.86, 20.76], [-5.09, 4.56, 22.39], [-7.62, 0.94, 22.37], [-7.03, 4.53, 22.34], [-9.58, 0.94, 22.31], [-7.76, 3.5, 23.69], [-5.19, 1.91, 23.86], [-9.52, 3.61, 23.9], [-6.99, 1.91, 23.85], [-0.12, 4.7, 6.85], [-2.66, 0.74, 6.85], [-1.93, 4.48, 6.67], [-4.47, 0.95, 6.67], [-2.54, 3.6, 8.18], [-15.26, 1.84, 8.18], [-4.43, 3.59, 8.21], [-1.88, 1.85, 8.21], [-0.0, 4.53, 9.81], [-2.55, 0.91, 9.81], [-1.97, 4.48, 9.78], [-4.51, 0.95, 9.78], [-2.55, 3.62, 11.36], [-0.0, 1.82, 11.36], [-4.44, 3.58, 11.36], [-1.89, 1.85, 11.36], [-0.0, 4.52, 12.93], [-2.55, 0.92, 12.93], [-1.96, 4.49, 12.93], [-4.51, 0.94, 12.93], [-2.54, 3.62, 14.5], [-0.0, 1.82, 14.5], [-4.43, 3.58, 14.5], [-1.89, 1.85, 14.5], [-0.0, 4.52, 16.07], [-2.55, 0.92, 16.07], [-1.96, 4.49, 16.07], [-4.51, 0.94, 16.07], [-2.54, 3.62, 17.64], [-0.0, 1.82, 17.64], [-4.43, 3.58, 17.64], [-1.89, 1.85, 17.64], [-15.26, 4.52, 19.21], [-2.54, 0.91, 19.21], [-1.96, 4.5, 19.2], [-4.5, 0.95, 19.21], [-2.53, 3.62, 20.75], [-0.0, 1.81, 20.77], [-4.43, 3.6, 20.8], [-1.9, 1.84, 20.77], [-15.23, 4.51, 22.4], [-2.54, 0.9, 22.39], [-1.94, 4.5, 22.32], [-4.5, 0.96, 22.38], [-2.57, 3.43, 23.66], [-0.07, 1.92, 23.78], [-4.38, 3.59, 23.92], [-1.86, 1.83, 23.87], [-10.3, 4.7, 6.85], [-12.84, 0.74, 6.85], [-12.1, 4.48, 6.67], [-14.65, 0.95, 6.67], [-12.72, 3.6, 8.18], [-10.17, 1.84, 8.18], [-14.61, 3.59, 8.21], [-12.06, 1.85, 8.21], [-10.18, 4.53, 9.81], [-12.72, 0.91, 9.81], [-12.14, 4.48, 9.78], [-14.68, 0.95, 9.78], [-12.72, 3.62, 11.36], [-10.18, 1.82, 11.36], [-14.61, 3.58, 11.36], [-12.07, 1.85, 11.36], [-10.18, 4.52, 12.93], [-12.72, 0.92, 12.93], [-12.14, 4.49, 12.93], [-14.68, 0.94, 12.93], [-12.72, 3.62, 14.5], [-10.18, 1.82, 14.5], [-14.61, 3.58, 14.5], [-12.06, 1.85, 14.5], [-10.18, 4.52, 16.07], [-12.72, 0.92, 16.07], [-12.14, 4.49, 16.07], [-14.68, 0.94, 16.07], [-12.72, 3.62, 17.64], [-10.18, 1.82, 17.64], [-14.61, 3.58, 17.64], [-12.06, 1.85, 17.64], [-10.18, 4.52, 19.2], [-12.72, 0.91, 19.2], [-12.13, 4.49, 19.22], [-14.68, 0.94, 19.2], [-12.73, 3.6, 20.79], [-10.17, 1.82, 20.74], [-14.61, 3.58, 20.77], [-12.06, 1.84, 20.78], [-10.18, 4.54, 22.38], [-12.73, 0.88, 22.34], [-12.13, 4.47, 22.38], [-14.66, 0.92, 22.33], [-12.78, 3.51, 23.89], [-10.22, 1.99, 23.67], [-14.58, 3.56, 23.89], [-12.0, 1.81, 23.89], [-11.03, 5.41, 44.71], [-12.83, 1.17, 45.17], [-13.09, 2.46, 43.26], [-13.17, 5.18, 43.34], [-11.22, 3.85, 43.16], [-14.99, 3.81, 43.29], [-13.22, 1.05, 41.43], [-15.1, 5.09, 41.38], [-11.32, 5.21, 41.29], [-1.73, 1.07, 41.29], [-1.72, 2.46, 39.41], [-1.72, 5.18, 39.4], [-15.1, 3.85, 39.41], [-11.23, 3.83, 39.41], [-1.71, 1.07, 37.52], [-11.26, 5.16, 37.47], [-15.07, 5.16, 37.47], [-13.16, 1.06, 37.42], [-13.17, 2.46, 35.53], [-13.17, 5.18, 35.53], [-11.29, 3.85, 35.53], [-15.05, 3.83, 35.53], [-13.16, 1.07, 33.64], [-15.07, 5.16, 33.59], [-11.25, 5.16, 33.59], [-1.71, 1.06, 33.54], [-1.72, 2.46, 31.65], [-1.72, 5.18, 31.65], [-15.1, 3.85, 31.65], [-11.23, 3.83, 31.65], [-1.73, 1.07, 29.78], [-11.42, 0.0, 30.0], [-15.01, 5.16, 29.78], [-13.18, 1.04, 29.2], [-13.58, 2.44, 27.32], [-13.75, 5.11, 27.4], [-11.98, 4.03, 26.29], [-0.09, 3.68, 28.05], [-14.71, 1.07, 25.91], [-12.5, 0.6, 25.26], [-3.4, 5.41, 44.71], [-5.19, 1.17, 45.17], [-5.46, 2.46, 43.26], [-5.54, 5.18, 43.34], [-3.59, 3.85, 43.16], [-7.36, 3.81, 43.29], [-5.59, 1.05, 41.43], [-7.47, 5.09, 41.38], [-3.69, 5.21, 41.29], [-9.36, 1.07, 41.29], [-9.35, 2.46, 39.41], [-9.35, 5.18, 39.4], [-7.47, 3.85, 39.41], [-3.6, 3.83, 39.41], [-9.34, 1.07, 37.52], [-3.62, 5.16, 37.47], [-7.44, 5.16, 37.47], [-5.53, 1.06, 37.42], [-5.54, 2.46, 35.53], [-5.54, 5.18, 35.53], [-3.66, 3.85, 35.53], [-7.42, 3.83, 35.53], [-5.53, 1.07, 33.64], [-7.44, 5.16, 33.59], [-3.62, 5.16, 33.59], [-9.34, 1.06, 33.54], [-9.35, 2.46, 31.65], [-9.35, 5.18, 31.65], [-7.47, 3.85, 31.65], [-3.6, 3.83, 31.65], [-9.39, 1.06, 29.75], [-3.67, 5.18, 29.76], [-7.48, 5.08, 29.64], [-5.59, 1.02, 29.66], [-5.49, 2.46, 27.87], [-5.5, 5.17, 27.74], [-3.63, 3.8, 27.86], [-7.35, 3.83, 27.68], [-4.84, 1.1, 26.02], [-4.15, 4.27, 25.65]], "relaxed_positions_A": [[-5.21, 4.7, 6.85], [-7.75, 0.74, 6.85], [-7.02, 4.48, 6.67], [-9.56, 0.95, 6.67], [-7.63, 3.6, 8.18], [-5.08, 1.84, 8.18], [-9.52, 3.59, 8.21], [-6.97, 1.85, 8.21], [-5.09, 4.53, 9.81], [-7.63, 0.91, 9.81], [-7.05, 4.48, 9.78], [-9.6, 0.95, 9.78], [-7.63, 3.62, 11.36], [-5.09, 1.82, 11.36], [-9.53, 3.58, 11.36], [-6.98, 1.85, 11.36], [-5.09, 4.52, 12.93], [-7.63, 0.92, 12.93], [-7.05, 4.49, 12.93], [-9.6, 0.94, 12.93], [-7.63, 3.62, 14.5], [-5.09, 1.82, 14.5], [-9.52, 3.58, 14.5], [-6.98, 1.85, 14.5], [-5.09, 4.52, 16.07], [-7.63, 0.92, 16.07], [-7.05, 4.49, 16.07], [-9.6, 0.94, 16.07], [-7.63, 3.62, 17.64], [-5.09, 1.82, 17.64], [-9.52, 3.58, 17.64], [-6.98, 1.85, 17.64], [-5.08, 4.52, 19.22], [-7.63, 0.92, 19.2], [-7.04, 4.5, 19.2], [-9.59, 0.94, 19.2], [-7.62, 3.63, 20.76], [-5.08, 1.83, 20.79], [-9.52, 3.59, 20.78], [-6.98, 1.86, 20.76], [-5.08, 4.56, 22.39], [-7.62, 0.94, 22.37], [-7.03, 4.53, 22.34], [-9.58, 0.94, 22.32], [-7.75, 3.5, 23.7], [-5.19, 1.91, 23.87], [-9.52, 3.62, 23.91], [-6.99, 1.9, 23.86], [-0.12, 4.7, 6.85], [-2.66, 0.74, 6.85], [-1.93, 4.48, 6.67], [-4.47, 0.95, 6.67], [-2.54, 3.6, 8.18], [-15.26, 1.84, 8.18], [-4.43, 3.59, 8.21], [-1.88, 1.85, 8.21], [-0.0, 4.53, 9.81], [-2.55, 0.91, 9.81], [-1.97, 4.48, 9.78], [-4.51, 0.95, 9.78], [-2.55, 3.62, 11.36], [-0.0, 1.82, 11.36], [-4.44, 3.58, 11.36], [-1.89, 1.85, 11.36], [-0.0, 4.52, 12.93], [-2.55, 0.92, 12.93], [-1.96, 4.49, 12.93], [-4.51, 0.94, 12.93], [-2.54, 3.62, 14.5], [-0.0, 1.82, 14.5], [-4.43, 3.58, 14.5], [-1.89, 1.85, 14.5], [-0.0, 4.52, 16.07], [-2.55, 0.92, 16.07], [-1.96, 4.49, 16.07], [-4.51, 0.94, 16.07], [-2.54, 3.62, 17.64], [-0.0, 1.82, 17.64], [-4.43, 3.58, 17.64], [-1.89, 1.85, 17.64], [-15.26, 4.52, 19.21], [-2.54, 0.91, 19.21], [-1.96, 4.49, 19.2], [-4.5, 0.95, 19.22], [-2.53, 3.61, 20.75], [-0.0, 1.81, 20.77], [-4.43, 3.6, 20.81], [-1.9, 1.84, 20.77], [-15.23, 4.51, 22.4], [-2.54, 0.89, 22.39], [-1.94, 4.49, 22.33], [-4.5, 0.96, 22.39], [-2.57, 3.43, 23.69], [-0.07, 1.92, 23.79], [-4.37, 3.59, 23.93], [-1.86, 1.82, 23.89], [-10.3, 4.7, 6.85], [-12.84, 0.74, 6.85], [-12.1, 4.48, 6.67], [-14.65, 0.95, 6.67], [-12.72, 3.6, 8.18], [-10.17, 1.84, 8.18], [-14.61, 3.59, 8.21], [-12.06, 1.85, 8.21], [-10.18, 4.53, 9.81], [-12.72, 0.91, 9.81], [-12.14, 4.48, 9.78], [-14.68, 0.95, 9.78], [-12.72, 3.62, 11.36], [-10.18, 1.82, 11.36], [-14.61, 3.58, 11.36], [-12.07, 1.85, 11.36], [-10.18, 4.52, 12.93], [-12.72, 0.92, 12.93], [-12.14, 4.49, 12.93], [-14.68, 0.94, 12.93], [-12.72, 3.62, 14.5], [-10.18, 1.82, 14.5], [-14.61, 3.58, 14.5], [-12.06, 1.85, 14.5], [-10.18, 4.52, 16.07], [-12.72, 0.92, 16.07], [-12.14, 4.49, 16.07], [-14.68, 0.94, 16.07], [-12.72, 3.62, 17.64], [-10.18, 1.82, 17.64], [-14.61, 3.58, 17.64], [-12.06, 1.85, 17.64], [-10.18, 4.52, 19.21], [-12.72, 0.91, 19.21], [-12.13, 4.49, 19.22], [-14.68, 0.94, 19.2], [-12.73, 3.6, 20.78], [-10.17, 1.82, 20.74], [-14.61, 3.58, 20.77], [-12.06, 1.83, 20.78], [-10.18, 4.54, 22.38], [-12.73, 0.88, 22.35], [-12.13, 4.46, 22.38], [-14.66, 0.92, 22.34], [-12.78, 3.5, 23.89], [-10.21, 1.99, 23.69], [-14.57, 3.56, 23.9], [-12.0, 1.81, 23.9], [-11.05, 5.41, 44.77], [-12.84, 1.17, 45.22], [-13.11, 2.46, 43.31], [-13.19, 5.18, 43.4], [-11.24, 3.85, 43.22], [-15.0, 3.81, 43.35], [-13.24, 1.05, 41.49], [-15.11, 5.09, 41.43], [-11.33, 5.21, 41.35], [-1.74, 1.07, 41.34], [-1.74, 2.46, 39.47], [-1.74, 5.18, 39.46], [-15.12, 3.85, 39.46], [-11.25, 3.84, 39.47], [-1.73, 1.07, 37.57], [-11.27, 5.16, 37.52], [-15.08, 5.16, 37.52], [-13.17, 1.06, 37.48], [-13.18, 2.46, 35.59], [-13.18, 5.18, 35.58], [-11.3, 3.85, 35.58], [-15.06, 3.84, 35.59], [-13.17, 1.07, 33.69], [-15.09, 5.16, 33.64], [-11.27, 5.16, 33.64], [-1.73, 1.06, 33.6], [-1.74, 2.46, 31.71], [-1.74, 5.18, 31.7], [-15.12, 3.85, 31.71], [-11.25, 3.84, 31.71], [-1.75, 1.08, 29.83], [-11.41, -0.02, 30.02], [-15.06, 5.14, 29.81], [-13.2, 1.0, 29.28], [-13.58, 2.44, 27.44], [-13.77, 5.11, 27.43], [-11.98, 4.04, 26.36], [-0.14, 3.69, 28.07], [-14.63, 1.12, 25.93], [-12.46, 0.56, 25.27], [-3.41, 5.41, 44.77], [-5.21, 1.17, 45.22], [-5.48, 2.46, 43.31], [-5.56, 5.18, 43.4], [-3.61, 3.85, 43.22], [-7.37, 3.81, 43.35], [-5.61, 1.05, 41.49], [-7.48, 5.09, 41.43], [-3.7, 5.21, 41.35], [-9.38, 1.07, 41.34], [-9.37, 2.46, 39.47], [-9.37, 5.18, 39.46], [-7.49, 3.85, 39.46], [-3.62, 3.84, 39.47], [-9.36, 1.07, 37.57], [-3.64, 5.16, 37.52], [-7.45, 5.16, 37.52], [-5.54, 1.06, 37.48], [-5.55, 2.46, 35.59], [-5.55, 5.18, 35.58], [-3.67, 3.85, 35.58], [-7.43, 3.84, 35.59], [-5.54, 1.07, 33.69], [-7.45, 5.16, 33.64], [-3.64, 5.16, 33.64], [-9.36, 1.06, 33.6], [-9.37, 2.46, 31.71], [-9.37, 5.18, 31.7], [-7.49, 3.85, 31.71], [-3.62, 3.84, 31.71], [-9.4, 1.07, 29.81], [-3.67, 5.17, 29.79], [-7.49, 5.1, 29.71], [-5.59, 1.02, 29.73], [-5.51, 2.46, 27.92], [-5.52, 5.16, 27.8], [-3.65, 3.79, 27.9], [-7.38, 3.83, 27.76], [-4.93, 1.09, 26.06], [-4.19, 4.31, 25.68]], "largest_force_eV_per_A": 0.023}, "notes_on_the_results": {"warnings": ["Cu₃TaS₄'s bare levels, and so the dipole, are those of its partly filled plane, and may be far from a real surface's. So may the line-up, where the crystals hardly bond.", "The joined cell has rearranged, moving an atom of S in Cu₃TaS₄ by 1.6 Å, and another search could end elsewhere.", "Alone, the slab of Cu₃TaS₄ has rearranged, moving an atom of Cu by 3.8 Å. Its bare levels are that slab's, and the work is measured against it.", "The joined cell is the search's own, and wasn't started again from the lower bare film, so it may not be the lowest. A lower one would have a higher work, and could have another line-up and dipole.", "The comparison with measurements had each search's own bare slabs and joined cell, so it doesn't test a work that is found this way."]}, "run_times": ["structure search with the learned potential PET-MAD and D3 (224 atoms): 573 s on 16 vCPUs (AMD EPYC).", "r²SCAN+rVV10 potentials and edges of a bulk crystal in our DFT code, 2 runs (8 atoms): 5 to 9 s each on 16 vCPUs (AMD EPYC).", "HSE06 band edges of a bulk crystal in our DFT code, 2 runs (8 atoms): 7 to 15 s each on 16 vCPUs (AMD EPYC).", "r²SCAN+rVV10 relaxation of a slab in our DFT code, 5 runs (80 to 224 atoms): 105 to 2,083 s each on 16 vCPUs (AMD EPYC, Intel Xeon).", "r²SCAN+rVV10 single point of a slab in our DFT code, 5 runs (80 to 224 atoms): 94 to 633 s each on 16 vCPUs (Intel Xeon).", "r²SCAN+rVV10 relaxation of the film that starts from the table's slab in our DFT code (80 atoms): 182 s on 16 vCPUs (Intel Xeon).", "r²SCAN+rVV10 single point of the film that starts from the table's slab in our DFT code (80 atoms): 67 s on 16 vCPUs (Intel Xeon).", "HSE06 band edges of AlGaN₂, at listed points and over the zone, in our DFT code (8 atoms): 20 s on 16 vCPUs (Intel Xeon).", "HSE06 band edges of Cu₃TaS₄, at listed points and over the zone, in our DFT code (8 atoms): 20 s on 16 vCPUs (AMD EPYC)."]}